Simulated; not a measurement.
{"material": "P4/nmm SnO(001) on Imma Zn₂SnO₄(001) [spinel (100)]", "family": "junctions of semiconductors and insulators", "design": {"substrate": "Zn2SnO4", "film": "SnO", "fit": 1}, "method": "One abrupt interface between two stoichiometric slabs in vacuum, at 0 K, with the film strained to the substrate. Indices are on the axes of each space group's standard setting. Each crystal was relaxed beforehand in r²SCAN+rVV10 in VASP. The learned potential PET-MAD ranked its faces and endings, and with D3 chose the arrangement, and but for magnetic metals and some other magnets set the film's thinning and inner displacements and each slab's far face, which DFT holds as they are. r²SCAN+rVV10 in our DFT code (PAW, 480 eV, dipole correction) relaxed up to 6 Å on each side of the interface, and the same atoms of each slab alone, for up to three pairs of endings. The values are those of the pair with the highest work of separation less the cost of its two cuts, which is the potential's less what the bare slabs gain in DFT. Band edges are those of the unstrained bulk crystals in HSE06, plus any spin–orbit shift from r²SCAN in VASP, lined up by the atoms' potentials in each slab's middle, and followed to the interface along any field there.", "check_against_measurements": {"summary": "The valence offsets were compared with published measurements on 103 pairs, whatever face was measured, and the conduction offsets on 40, many of them derived from measured gaps. They were 0.91 and 0.93 eV off (root mean square). Half of the valence offsets were within 0.38 eV, but 19 missed by over 1 eV, and the worst by 3.9 eV. Sorted afterwards, those with a face that is said to be made neutral by a partly filled plane, or with a warning of a field, did no better than predicting no change, and those with a gap of over 6 eV were about 1.2 eV off. The work and the dipole are unchecked. About a fifth of the library was added after this comparison: most of its magnets, ordered alloys and semimetals, every crystal of over 24 atoms, and those with Pr, Nd or a noble gas.", "properties": {"valence offset": {"bar": "missed, with a mean error in a change of 0.92 eV, against a bar of 0.35 and 1.76 for predicting no change", "least_change_taken_as_resolved": "0.95 eV"}, "conduction offset": {"bar": "missed, with a mean error in a change of 0.70 eV, against a bar of 0.35 and 1.42 for predicting no change", "least_change_taken_as_resolved": "0.95 eV"}}}, "known_limit": "Our DFT code often warns that a k-mesh, which is shifted off Γ, lacks the crystal's symmetry. For 107 bulk crystals with that warning, the HSE06 gaps were within 0.1 eV of VASP's. Its effect on the slabs is untested.", "warnings": ["Zn₂SnO₄ is a small ordered cell, which stands for a crystal whose mixed atoms are usually disordered. Its gap and band edges may differ from a random one's by a few tenths of an eV.", "Nothing tests how far the two crystals would react in time, or whether this interface could be grown. Other faces, endings or oxygen contents can give very different values."], "caution": "Some of these results are doubtful; see the notes after them.", "substrate": {"formula": "Zn2SnO4", "space_group": "Imma", "lattice_lengths_A": [5.984, 6.236, 8.66], "face": "(001)", "cells_in_the_ending": 1, "outer_planes_before_relaxing": "Zn, Zn₂O₄ at 0.9 Å, Zn at 1.9 Å", "on_the_relaxed_bare_face": "each element's outermost atom lies at a depth of 0.0 Å for Zn, 0.2 Å for O and 2.5 Å for Sn", "hse06_gap_eV": 2.82, "r2scan_rvv10_gap_without_spin_orbit_coupling_eV": 1.53, "spin_orbit_coupling_included": true, "bare_ionisation_energy_eV": 6.77, "bare_electron_affinity_eV": 3.96}, "film": {"formula": "SnO", "space_group": "P4/nmm", "lattice_lengths_A": [3.797, 3.797, 4.771], "face": "(001)", "cells_in_the_ending": 1, "outer_planes_before_relaxing": "Sn, O₂ at 1.2 Å, Sn at 2.3 Å", "on_the_relaxed_bare_face": "each element's outermost atom lies at a depth of 0.0 Å for Sn and 1.1 Å for O", "note": "The lattice lengths are the unstrained crystal's, and the bare levels the strained film's.", "hse06_gap_eV": 0.24, "r2scan_rvv10_gap_without_spin_orbit_coupling_eV": -0.01, "spin_orbit_coupling_included": true, "bare_ionisation_energy_eV": 4.31, "bare_electron_affinity_eV": 4.07}, "fit": "5 cells of SnO(001) on 2 of Zn₂SnO₄(001), with [2-10] along [110], in 74.6 Å² and 268 atoms; the film is strained by +3.9% and −0.3% in the plane and −0.4% along its normal", "values": {"valence_offset_eV": 1.89, "conduction_offset_eV": -0.69, "work_of_separation_J_per_m2": 0.56, "shortest_distance_across_A": 2.63, "interface_dipole_eV": -0.57, "alignment": "straddling (type I), with the lower conduction edge in SnO and the higher valence edge in SnO"}, "standard_errors": {}, "definitions": {"valence_offset_eV": "The film's valence edge less the substrate's.", "conduction_offset_eV": "The film's conduction edge less the substrate's.", "work_of_separation_J_per_m2": "The energy to part the interface into two relaxed slabs, with the film still strained.", "shortest_distance_across_A": "The shortest distance between an atom of the substrate and one of the film.", "interface_dipole_eV": "How far joining raises the film's levels against the substrate's, from where a common vacuum level puts them."}, "search": ["the learned potential PET-MAD, with D3's dispersion, relaxed 32 placings of 2 pairs of endings, and has a work of separation of 0.52 J/m² for this one", "Zn₂SnO₄ ends, before relaxing and in one cell of its face, in Zn, Zn₂O₄ at 0.9 Å, Zn at 1.9 Å", "SnO ends, before relaxing and in one cell of its face, in Sn, O₂ at 1.2 Å, Sn at 2.3 Å", "Zn₂SnO₄'s indices are on its ordered cell's axes, and its (001) is the (100) face of its parent spinel"], "other_endings": ["in the same DFT with Zn₂SnO₄ ending in Sn₂O₄, Zn at 1.2 Å, Zn₂O₄ at 2.2 Å, which ranks 0.11 J/m² behind: valence offset +1.61 eV, conduction offset −0.96 eV, dipole −0.84 eV and work of separation 0.44 J/m², with a bare ionisation energy of 6.77 eV for Zn₂SnO₄ and Sn–O nearest across (its joined cell's furthest atom, of Sn, moved 0.27 Å; less sure, for states deep in a bare slab's gap)"], "bonding": "shortest distance across 2.63 Å (Sn–Zn, the film's atom first); contacts within 1.17 times their covalent radii and 0.7 Å of both atoms' shortest: Sn–Zn 2.7 per nm² at 2.63–2.64 Å", "structure": {"cell_A": [[5.984, 6.236, 0.0], [-5.984, 6.236, 0.0], [0.0, 0.0, 64.0]], "symbols": "O O Sn Sn O O Zn O O Zn Zn O O Zn O O Sn Sn O O Zn O O Zn Zn O O Zn O O Sn Sn O O Zn O O Zn Zn O O Zn O O Sn Sn O O Zn O O Zn Zn O O Zn O O Sn Sn O O Zn O O Zn Zn O O Zn O O Sn Sn O O Zn O O Zn Zn O O Zn O O Sn Sn O O Zn O O Zn Zn O O Zn O O Sn Sn O O Zn O O Zn Zn O O Zn O O Sn Sn O O Zn O O Zn Zn O O Zn O O Sn Sn O O Zn O O Zn Zn O O Zn O O Sn Sn O O Zn O O Zn Zn O O Zn O O Sn Sn O O Zn O O Zn Zn O O Zn Sn O O Sn Sn O O Sn Sn O O Sn Sn O O Sn Sn O O Sn Sn O O Sn Sn O O Sn Sn O O Sn Sn O O Sn Sn O O Sn Sn O O Sn Sn O O Sn Sn O O Sn Sn O O Sn Sn O O Sn Sn O O Sn Sn O O Sn Sn O O Sn Sn O O Sn Sn O O Sn Sn O O Sn Sn O O Sn Sn O O Sn Sn O O Sn Sn O O Sn", "substrate_atoms": 168, "positions_from_the_learned_potential_A": [[-1.34, 10.91, 7.76], [1.34, 4.68, 7.76], [-0.0, 12.47, 7.97], [-0.0, 3.12, 7.97], [1.32, 1.56, 7.83], [-1.32, 7.79, 7.82], [2.99, 4.67, 8.94], [-0.0, 0.1, 9.98], [-0.0, 3.01, 9.98], [-4.46, 7.79, 9.97], [-1.53, 7.79, 9.97], [-3.0, 9.27, 10.09], [-3.0, 6.32, 10.09], [-0.0, 4.68, 11.0], [-4.38, 7.79, 12.14], [-1.6, 7.79, 12.14], [-2.99, 9.35, 12.14], [-2.99, 6.24, 12.14], [4.38, 4.68, 12.18], [1.6, 4.68, 12.18], [0.0, 1.56, 13.37], [2.99, 3.22, 14.18], [2.99, 6.13, 14.18], [-1.5, 10.91, 14.31], [1.5, 4.68, 14.31], [0.0, 6.13, 14.44], [0.0, 3.22, 14.44], [-2.99, 7.79, 15.25], [-1.4, 10.91, 16.47], [1.4, 4.68, 16.47], [-5.98, 6.24, 16.48], [0.0, 3.12, 16.48], [1.4, 1.56, 16.48], [-1.4, 7.79, 16.48], [2.99, 4.68, 17.7], [0.0, 0.11, 18.51], [0.0, 3.01, 18.51], [-4.49, 7.79, 18.64], [-1.5, 7.79, 18.64], [-2.99, 9.25, 18.77], [-2.99, 6.34, 18.77], [0.0, 4.68, 19.58], [-4.39, 7.79, 20.8], [-1.59, 7.79, 20.8], [-2.99, 9.35, 20.81], [-2.99, 6.24, 20.81], [4.39, 4.68, 20.81], [1.59, 4.68, 20.81], [0.0, 1.56, 22.03], [2.99, 3.22, 22.84], [2.99, 6.13, 22.84], [-1.5, 10.91, 22.97], [1.5, 4.68, 22.97], [0.0, 6.13, 23.1], [0.0, 3.22, 23.1], [-2.99, 7.79, 23.91], [-1.4, 10.91, 25.13], [1.4, 4.68, 25.13], [-5.98, 6.24, 25.14], [0.0, 3.12, 25.14], [1.4, 1.56, 25.14], [-1.4, 7.79, 25.14], [2.99, 4.68, 26.36], [-0.01, 0.11, 27.16], [0.01, 3.01, 27.17], [-4.46, 7.82, 27.27], [-1.49, 7.82, 27.31], [-2.97, 9.27, 27.46], [-2.97, 6.36, 27.38], [0.04, 4.68, 28.21], [-4.36, 7.78, 29.37], [-1.59, 7.8, 29.5], [-2.96, 9.35, 29.52], [-2.96, 6.22, 29.41], [4.38, 4.69, 29.5], [1.6, 4.67, 29.5], [0.0, 1.56, 30.47], [2.6, 3.07, 31.55], [3.38, 6.29, 31.54], [-1.2, 11.15, 31.58], [1.2, 4.44, 31.58], [0.12, 6.02, 31.75], [-0.33, 3.02, 31.77], [-3.98, 7.53, 32.19], [-1.34, 4.68, 7.76], [1.34, 10.91, 7.76], [-0.0, 6.23, 7.97], [-0.0, 9.36, 7.97], [1.32, 7.79, 7.83], [-1.32, 1.56, 7.82], [-2.99, 4.67, 8.94], [-0.0, 6.34, 9.98], [-0.0, 9.25, 9.98], [1.52, 7.79, 9.97], [4.45, 7.79, 9.97], [2.99, 9.27, 10.09], [2.99, 6.32, 10.09], [-0.0, 10.91, 11.0], [1.6, 7.79, 12.14], [4.38, 7.79, 12.14], [2.99, 9.35, 12.14], [2.99, 6.24, 12.14], [-1.6, 4.68, 12.18], [-4.38, 4.68, 12.18], [0.0, 7.79, 13.37], [-2.99, 3.22, 14.18], [-2.99, 6.13, 14.18], [-1.5, 4.68, 14.31], [-4.49, 4.68, 14.31], [0.0, 12.37, 14.44], [0.0, 9.46, 14.44], [2.99, 7.79, 15.25], [-1.4, 4.68, 16.47], [1.4, 10.91, 16.47], [0.0, 6.24, 16.48], [0.0, 9.35, 16.48], [1.4, 7.79, 16.48], [-1.4, 1.56, 16.48], [-2.99, 4.68, 17.7], [0.0, 6.34, 18.51], [0.0, 9.25, 18.51], [1.5, 7.79, 18.64], [-1.5, 1.56, 18.64], [2.99, 9.25, 18.77], [2.99, 6.34, 18.77], [0.0, 10.91, 19.58], [1.59, 7.79, 20.8], [4.39, 7.79, 20.8], [-2.99, 3.12, 20.81], [2.99, 6.24, 20.81], [-1.59, 4.68, 20.81], [-4.39, 4.68, 20.81], [0.0, 7.79, 22.03], [-2.99, 3.22, 22.84], [-2.99, 6.13, 22.84], [-1.5, 4.68, 22.97], [-4.49, 4.68, 22.97], [0.0, 12.37, 23.1], [0.0, 9.46, 23.1], [2.99, 7.79, 23.91], [-1.4, 4.68, 25.13], [1.4, 10.91, 25.13], [0.0, 6.24, 25.14], [0.0, 9.35, 25.14], [1.4, 7.79, 25.14], [-1.4, 1.56, 25.14], [-2.99, 4.68, 26.36], [0.0, 6.35, 27.17], [-0.0, 9.25, 27.17], [1.49, 7.77, 27.31], [4.46, 7.77, 27.27], [2.97, 9.23, 27.38], [2.97, 6.32, 27.46], [-0.03, 10.91, 28.21], [1.59, 7.8, 29.5], [4.36, 7.81, 29.37], [2.96, 9.37, 29.41], [2.96, 6.24, 29.52], [-1.59, 4.66, 29.38], [-4.4, 4.69, 29.38], [0.0, 7.8, 30.9], [-3.03, 3.31, 31.45], [-2.95, 6.05, 31.45], [-1.4, 4.76, 31.52], [1.4, 10.84, 31.51], [-5.65, 6.33, 31.77], [-0.12, 9.58, 31.75], [3.98, 8.06, 32.19], [-2.98, 4.64, 56.24], [-4.78, 5.26, 55.07], [2.4, 9.0, 55.13], [0.61, 9.63, 53.97], [-2.98, 4.63, 51.33], [-4.77, 5.25, 50.18], [2.41, 8.99, 50.23], [0.61, 9.62, 49.07], [-2.98, 4.63, 46.58], [-4.77, 5.25, 45.42], [2.41, 8.99, 45.48], [0.61, 9.62, 44.32], [-2.98, 4.63, 41.83], [-4.77, 5.25, 40.67], [2.41, 8.99, 40.73], [0.61, 9.62, 39.57], [-2.99, 4.64, 36.95], [-4.74, 5.34, 35.78], [2.41, 8.97, 35.9], [0.64, 9.61, 34.54], [0.61, 3.39, 56.24], [-1.19, 4.01, 55.07], [0.01, 1.52, 55.13], [-1.79, 2.14, 53.97], [0.61, 3.38, 51.33], [-1.18, 4.0, 50.18], [0.01, 1.51, 50.23], [-1.78, 2.13, 49.07], [0.61, 3.38, 46.58], [-1.18, 4.0, 45.42], [0.01, 1.51, 45.48], [-1.78, 2.13, 44.32], [0.61, 3.38, 41.83], [-1.18, 4.0, 40.67], [0.01, 1.51, 40.73], [-1.78, 2.13, 39.57], [0.6, 3.45, 36.93], [-1.23, 3.94, 35.8], [0.01, 1.52, 35.83], [-1.82, 2.12, 34.8], [1.8, 7.13, 56.24], [0.01, 7.76, 55.07], [1.21, 5.26, 55.13], [-0.59, 5.89, 53.97], [1.81, 7.12, 51.33], [0.01, 7.74, 50.18], [1.21, 5.25, 50.23], [-0.58, 5.88, 49.07], [1.81, 7.12, 46.58], [0.01, 7.74, 45.42], [1.21, 5.25, 45.48], [-0.58, 5.88, 44.32], [1.81, 7.12, 41.83], [0.01, 7.74, 40.67], [1.21, 5.25, 40.73], [-0.58, 5.88, 39.57], [1.74, 7.11, 36.9], [0.01, 7.75, 35.64], [1.17, 5.25, 35.76], [-0.63, 5.89, 34.55], [5.4, 5.89, 56.24], [3.6, 6.51, 55.07], [-1.19, 10.25, 55.13], [3.0, 4.64, 53.97], [5.4, 5.88, 51.33], [3.6, 6.5, 50.18], [-1.18, 10.24, 50.23], [3.01, 4.63, 49.07], [5.4, 5.88, 46.58], [3.6, 6.5, 45.42], [-1.18, 10.24, 45.48], [3.01, 4.63, 44.32], [5.4, 5.88, 41.83], [3.6, 6.5, 40.67], [-1.18, 10.24, 40.73], [3.01, 4.63, 39.57], [5.41, 5.83, 36.92], [3.59, 6.49, 35.81], [-1.15, 10.25, 35.75], [3.0, 4.64, 34.63], [-1.79, 8.38, 56.24], [2.4, 2.77, 55.07], [-2.39, 6.51, 55.13], [-4.18, 7.13, 53.97], [-1.78, 8.37, 51.33], [2.41, 2.76, 50.18], [-2.38, 6.5, 50.23], [-4.17, 7.12, 49.07], [-1.78, 8.37, 46.58], [2.41, 2.76, 45.42], [-2.38, 6.5, 45.48], [-4.17, 7.12, 44.32], [-1.78, 8.37, 41.83], [2.41, 2.76, 40.67], [-2.38, 6.5, 40.73], [-4.17, 7.12, 39.57], [-1.72, 8.4, 36.89], [2.42, 2.79, 35.82], [-2.39, 6.54, 35.89], [-4.15, 7.17, 34.79]], "relaxed_positions_A": [[-1.34, 10.91, 7.76], [1.34, 4.68, 7.76], [-0.0, 12.47, 7.97], [-0.0, 3.12, 7.97], [1.32, 1.56, 7.83], [-1.32, 7.79, 7.82], [2.99, 4.67, 8.94], [-0.0, 0.1, 9.98], [-0.0, 3.01, 9.98], [-4.46, 7.79, 9.97], [-1.53, 7.79, 9.97], [-3.0, 9.27, 10.09], [-3.0, 6.32, 10.09], [-0.0, 4.68, 11.0], [-4.38, 7.79, 12.14], [-1.6, 7.79, 12.14], [-2.99, 9.35, 12.14], [-2.99, 6.24, 12.14], [4.38, 4.68, 12.18], [1.6, 4.68, 12.18], [0.0, 1.56, 13.37], [2.99, 3.22, 14.18], [2.99, 6.13, 14.18], [-1.5, 10.91, 14.31], [1.5, 4.68, 14.31], [0.0, 6.13, 14.44], [0.0, 3.22, 14.44], [-2.99, 7.79, 15.25], [-1.4, 10.91, 16.47], [1.4, 4.68, 16.47], [-5.98, 6.24, 16.48], [0.0, 3.12, 16.48], [1.4, 1.56, 16.48], [-1.4, 7.79, 16.48], [2.99, 4.68, 17.7], [0.0, 0.11, 18.51], [0.0, 3.01, 18.51], [-4.49, 7.79, 18.64], [-1.5, 7.79, 18.64], [-2.99, 9.25, 18.77], [-2.99, 6.34, 18.77], [0.0, 4.68, 19.58], [-4.39, 7.79, 20.8], [-1.59, 7.79, 20.8], [-2.99, 9.35, 20.81], [-2.99, 6.24, 20.81], [4.39, 4.68, 20.81], [1.59, 4.68, 20.81], [0.0, 1.56, 22.03], [2.99, 3.22, 22.84], [2.99, 6.13, 22.84], [-1.5, 10.91, 22.97], [1.5, 4.68, 22.97], [0.0, 6.13, 23.1], [0.0, 3.22, 23.1], [-2.99, 7.79, 23.91], [-1.4, 10.91, 25.13], [1.4, 4.68, 25.13], [-5.98, 6.24, 25.14], [0.0, 3.12, 25.14], [1.4, 1.56, 25.14], [-1.4, 7.79, 25.14], [2.99, 4.68, 26.36], [-0.01, 0.11, 27.16], [0.01, 3.01, 27.16], [-4.46, 7.82, 27.27], [-1.49, 7.82, 27.31], [-2.97, 9.27, 27.47], [-2.96, 6.36, 27.39], [0.03, 4.68, 28.22], [-4.35, 7.77, 29.37], [-1.58, 7.8, 29.51], [-2.96, 9.35, 29.53], [-2.95, 6.22, 29.41], [4.39, 4.69, 29.51], [1.6, 4.67, 29.51], [0.0, 1.56, 30.45], [2.62, 3.08, 31.55], [3.36, 6.27, 31.55], [-1.21, 11.14, 31.58], [1.21, 4.45, 31.58], [0.12, 6.02, 31.78], [-0.31, 3.02, 31.77], [-4.0, 7.54, 32.19], [-1.34, 4.68, 7.76], [1.34, 10.91, 7.76], [-0.0, 6.23, 7.97], [-0.0, 9.36, 7.97], [1.32, 7.79, 7.83], [-1.32, 1.56, 7.82], [-2.99, 4.67, 8.94], [-0.0, 6.34, 9.98], [-0.0, 9.25, 9.98], [1.52, 7.79, 9.97], [4.45, 7.79, 9.97], [2.99, 9.27, 10.09], [2.99, 6.32, 10.09], [-0.0, 10.91, 11.0], [1.6, 7.79, 12.14], [4.38, 7.79, 12.14], [2.99, 9.35, 12.14], [2.99, 6.24, 12.14], [-1.6, 4.68, 12.18], [-4.38, 4.68, 12.18], [0.0, 7.79, 13.37], [-2.99, 3.22, 14.18], [-2.99, 6.13, 14.18], [-1.5, 4.68, 14.31], [-4.49, 4.68, 14.31], [0.0, 12.37, 14.44], [0.0, 9.46, 14.44], [2.99, 7.79, 15.25], [-1.4, 4.68, 16.47], [1.4, 10.91, 16.47], [0.0, 6.24, 16.48], [0.0, 9.35, 16.48], [1.4, 7.79, 16.48], [-1.4, 1.56, 16.48], [-2.99, 4.68, 17.7], [0.0, 6.34, 18.51], [0.0, 9.25, 18.51], [1.5, 7.79, 18.64], [-1.5, 1.56, 18.64], [2.99, 9.25, 18.77], [2.99, 6.34, 18.77], [0.0, 10.91, 19.58], [1.59, 7.79, 20.8], [4.39, 7.79, 20.8], [-2.99, 3.12, 20.81], [2.99, 6.24, 20.81], [-1.59, 4.68, 20.81], [-4.39, 4.68, 20.81], [0.0, 7.79, 22.03], [-2.99, 3.22, 22.84], [-2.99, 6.13, 22.84], [-1.5, 4.68, 22.97], [-4.49, 4.68, 22.97], [0.0, 12.37, 23.1], [0.0, 9.46, 23.1], [2.99, 7.79, 23.91], [-1.4, 4.68, 25.13], [1.4, 10.91, 25.13], [0.0, 6.24, 25.14], [0.0, 9.35, 25.14], [1.4, 7.79, 25.14], [-1.4, 1.56, 25.14], [-2.99, 4.68, 26.36], [0.0, 6.34, 27.17], [-0.0, 9.25, 27.17], [1.49, 7.77, 27.31], [4.46, 7.77, 27.27], [2.97, 9.23, 27.39], [2.97, 6.32, 27.47], [-0.03, 10.91, 28.22], [1.58, 7.79, 29.51], [4.35, 7.81, 29.38], [2.96, 9.37, 29.41], [2.96, 6.24, 29.53], [-1.58, 4.66, 29.4], [-4.4, 4.69, 29.4], [0.0, 7.8, 30.9], [-3.03, 3.3, 31.45], [-2.96, 6.05, 31.45], [-1.4, 4.74, 31.52], [1.4, 10.85, 31.52], [-5.67, 6.33, 31.77], [-0.12, 9.57, 31.79], [4.0, 8.05, 32.19], [-2.99, 4.65, 56.04], [-4.78, 5.27, 54.88], [2.4, 9.02, 54.94], [0.6, 9.64, 53.77], [-2.98, 4.64, 51.14], [-4.78, 5.26, 49.98], [2.4, 9.01, 50.03], [0.61, 9.63, 48.87], [-2.98, 4.64, 46.38], [-4.78, 5.26, 45.23], [2.4, 9.01, 45.28], [0.61, 9.63, 44.12], [-2.98, 4.64, 41.63], [-4.78, 5.26, 40.48], [2.4, 9.01, 40.53], [0.61, 9.63, 39.37], [-2.99, 4.64, 36.93], [-4.74, 5.34, 35.76], [2.42, 8.96, 35.88], [0.65, 9.63, 34.49], [0.6, 3.4, 56.04], [-1.19, 4.03, 54.88], [0.0, 1.53, 54.94], [-1.79, 2.16, 53.77], [0.61, 3.39, 51.14], [-1.19, 4.02, 49.98], [0.01, 1.52, 50.03], [-1.79, 2.15, 48.87], [0.61, 3.39, 46.38], [-1.19, 4.02, 45.23], [0.01, 1.52, 45.28], [-1.79, 2.15, 44.12], [0.61, 3.39, 41.63], [-1.19, 4.02, 40.48], [0.01, 1.52, 40.53], [-1.79, 2.15, 39.37], [0.6, 3.47, 36.9], [-1.23, 3.94, 35.77], [0.01, 1.53, 35.82], [-1.82, 2.11, 34.8], [1.8, 7.15, 56.04], [0.0, 7.77, 54.88], [1.2, 5.27, 54.94], [-0.59, 5.9, 53.77], [1.8, 7.14, 51.14], [0.01, 7.76, 49.98], [1.21, 5.27, 50.03], [-0.59, 5.89, 48.87], [1.8, 7.14, 46.38], [0.01, 7.76, 45.23], [1.21, 5.27, 45.28], [-0.59, 5.89, 44.12], [1.8, 7.14, 41.63], [0.01, 7.76, 40.48], [1.21, 5.27, 40.53], [-0.59, 5.89, 39.37], [1.73, 7.11, 36.86], [0.01, 7.75, 35.57], [1.16, 5.26, 35.71], [-0.63, 5.89, 34.5], [5.39, 5.9, 56.04], [3.59, 6.52, 54.88], [-1.19, 10.26, 54.94], [3.0, 4.65, 53.77], [5.4, 5.89, 51.14], [3.6, 6.51, 49.98], [-1.19, 10.25, 50.03], [3.0, 4.64, 48.87], [5.4, 5.89, 46.38], [3.6, 6.51, 45.23], [-1.19, 10.25, 45.28], [3.0, 4.64, 44.12], [5.4, 5.89, 41.63], [3.6, 6.51, 40.48], [-1.19, 10.25, 40.53], [3.0, 4.64, 39.37], [5.41, 5.81, 36.9], [3.59, 6.48, 35.79], [-1.14, 10.26, 35.7], [3.0, 4.64, 34.59], [-1.79, 8.39, 56.04], [2.4, 2.78, 54.88], [-2.39, 6.52, 54.94], [-4.18, 7.15, 53.77], [-1.79, 8.38, 51.14], [2.4, 2.77, 49.98], [-2.38, 6.51, 50.03], [-4.18, 7.14, 48.87], [-1.79, 8.38, 46.38], [2.4, 2.77, 45.23], [-2.38, 6.51, 45.28], [-4.18, 7.14, 44.12], [-1.79, 8.38, 41.63], [2.4, 2.77, 40.48], [-2.38, 6.51, 40.53], [-4.18, 7.14, 39.37], [-1.71, 8.41, 36.86], [2.42, 2.8, 35.8], [-2.4, 6.55, 35.87], [-4.15, 7.18, 34.8]], "largest_force_eV_per_A": 0.023}, "notes_on_the_results": {"warnings": ["r²SCAN all but closes SnO's gap, so its edges are less sure.", "Alone, the slab of Zn₂SnO₄ has rearranged, moving an atom of Zn by 1.3 Å, much as in the joined cell. Its bare levels are that slab's, and the work is measured against it."]}, "run_times": ["structure search with the learned potential PET-MAD and D3 (268 atoms): 1,270 s on 16 vCPUs (AMD EPYC).", "r²SCAN+rVV10 potentials and edges of a bulk crystal in our DFT code, 2 runs (4 to 14 atoms): 7 to 10 s each on 16 vCPUs (AMD EPYC, Intel Xeon).", "HSE06 band edges of a bulk crystal in our DFT code, 2 runs (4 to 14 atoms): 8 to 15 s each on 16 vCPUs (AMD EPYC).", "r²SCAN+rVV10 relaxation of a slab in our DFT code, 5 runs (100 to 268 atoms): 101 to 782 s each on 16 vCPUs (AMD EPYC).", "r²SCAN+rVV10 single point of a slab in our DFT code, 2 runs (268 atoms): 371 to 546 s each on 60 vCPUs (AMD EPYC).", "r²SCAN+rVV10 single point of a slab in our DFT code, 3 runs (100 to 168 atoms): 178 to 294 s each on 16 vCPUs (AMD EPYC)."]}